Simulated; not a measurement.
{"material": "amorphous La₆₀Si₄₀ oxide", "family": "silicate, aluminate and oxynitride glasses", "design": {"Al": 0, "Mg": 0, "Sr": 0, "La": 60, "Y": 0, "Sc": 0, "Ta": 0, "Ti": 0, "nitrogen": 0}, "nominal_atomic_percent": {"La": 22.22, "Si": 14.81, "O": 62.96}, "method": "One small cell of this glass, which a learned potential quenched from the melt. r²SCAN in the DFT code relaxed the atoms without spin, in a cell whose volume the potential had set, and HSE06 was run on the result. A gap lies between a cell's highest filled and lowest empty levels at Γ, so tail and defect states count. The formation energy is from the elements' crystals and O₂ and N₂ molecules, with no correction. The quench is many orders of magnitude faster than any real melt's, and the glass has no hydrogen or pores, so a deposited film may be denser or lighter. This composition may crystallise or unmix when it is really melted.", "check_against_measurements": "None of these values has been checked against measurements.", "atoms_in_the_cell": {"La": 18, "O": 51, "Si": 12}, "shows_crystalline_order": false, "formation_energy_ev_per_atom": -3.44, "r2scan_gap_ev": 4.416, "hse06_gap_ev": 5.541, "relaxation": {"converged": true, "steps": 7, "energy_change_ev": -0.164, "largest_force_left_ev_per_angstrom": 0.036}, "structure_from_the_learned_potential": {"cubic_cell_side_angstrom": 10.687, "positions_angstrom": {"La": [[7.049, 5.447, 5.314], [10.484, 4.522, 9.064], [9.745, 7.87, 0.365], [7.447, 0.766, 1.006], [2.06, 1.99, 3.054], [9.075, 3.942, 1.73], [5.769, 9.783, 5.334], [7.156, 2.21, 7.847], [3.582, 6.739, 4.036], [3.22, 9.594, 1.331], [6.361, 8.973, 9.101], [0.224, 7.666, 6.862], [9.439, 9.778, 3.674], [4.186, 5.526, 7.681], [1.054, 1.581, 6.744], [4.71, 5.354, 0.636], [0.037, 0.685, 10.209], [3.162, 2.373, 9.709]], "O": [[4.736, 3.976, 9.39], [9.324, 1.131, 7.767], [1.509, 8.429, 0.103], [1.142, 3.237, 4.984], [5.572, 10.12, 1.781], [7.584, 9.786, 7.172], [5.37, 4.893, 3.4], [6.765, 0.601, 9.595], [2.108, 4.333, 10.549], [2.569, 5.441, 5.767], [5.408, 1.321, 6.404], [8.645, 5.393, 3.513], [4.11, 9.679, 9.834], [5.249, 6.792, 5.698], [3.463, 6.744, 9.794], [2.105, 0.948, 0.783], [0.485, 5.79, 4.311], [9.145, 2.311, 0.09], [2.428, 0.446, 5.222], [6.168, 6.438, 8.873], [5.491, 3.928, 6.454], [9.143, 7.201, 5.303], [7.222, 8.475, 0.66], [2.568, 5.757, 2.018], [4.636, 9.418, 7.372], [4.974, 7.56, 1.886], [4.207, 3.013, 1.885], [3.212, 2.823, 7.056], [4.233, 2.68, 4.453], [0.871, 6.622, 8.975], [9.953, 7.643, 2.8], [8.769, 6.562, 9.38], [7.936, 4.378, 8.379], [10.1, 9.961, 6.105], [7.218, 5.033, 0.255], [9.804, 9.389, 8.68], [0.184, 4.993, 6.801], [3.685, 9.238, 3.838], [0.836, 3.619, 2.088], [0.905, 2.478, 8.908], [6.584, 2.53, 3.087], [2.336, 8.466, 8.224], [7.55, 0.46, 4.533], [7.044, 8.61, 3.395], [1.708, 8.392, 5.218], [7.865, 3.02, 5.414], [10.678, 5.58, 0.787], [2.494, 0.374, 8.279], [1.278, 10.16, 3.173], [9.073, 1.948, 3.132], [9.426, 10.21, 1.206]], "Si": [[5.11, 3.311, 3.187], [2.076, 7.507, 9.568], [9.744, 6.519, 3.943], [1.435, 4.888, 1.235], [9.138, 10.226, 7.414], [1.099, 4.778, 5.475], [3.396, 9.736, 8.359], [4.512, 2.642, 6.115], [2.223, 9.719, 4.457], [7.811, 2.015, 4.172], [6.242, 8.608, 1.981], [7.462, 5.579, 9.408]]}}, "structure_relaxed_by_dft": {"cubic_cell_side_angstrom": 10.687, "positions_angstrom": {"La": [[7.096, 5.412, 5.419], [10.457, 4.49, 9.083], [9.697, 7.852, 0.377], [7.395, 0.784, 1.044], [2.151, 1.997, 3.006], [9.079, 3.923, 1.757], [5.798, 9.781, 5.338], [7.197, 2.192, 7.868], [3.644, 6.736, 4.07], [3.176, 9.535, 1.305], [6.292, 9.011, 9.109], [0.255, 7.679, 6.822], [9.453, 9.802, 3.646], [4.172, 5.522, 7.699], [1.019, 1.689, 6.702], [4.682, 5.333, 0.635], [0.006, 0.69, 10.202], [3.201, 2.302, 9.668]], "O": [[4.736, 3.98, 9.393], [9.366, 1.1, 7.827], [1.434, 8.42, 0.033], [1.265, 3.275, 4.889], [5.508, 10.111, 1.69], [7.565, 9.84, 7.182], [5.405, 4.892, 3.486], [6.74, 0.628, 9.627], [2.212, 4.307, 10.623], [2.5, 5.54, 5.825], [5.387, 1.318, 6.488], [8.592, 5.403, 3.525], [4.037, 9.779, 9.772], [5.283, 6.813, 5.722], [3.469, 6.808, 9.82], [2.149, 0.951, 0.759], [0.417, 5.804, 4.354], [9.133, 2.33, 0.066], [2.328, 0.498, 5.156], [6.185, 6.456, 8.878], [5.509, 3.926, 6.478], [9.099, 7.206, 5.325], [7.204, 8.466, 0.634], [2.54, 5.735, 2.096], [4.579, 9.389, 7.324], [4.97, 7.55, 1.905], [4.31, 3.012, 1.914], [3.215, 2.878, 7.044], [4.298, 2.641, 4.475], [0.929, 6.545, 8.885], [9.913, 7.637, 2.812], [8.791, 6.516, 9.406], [7.904, 4.381, 8.363], [10.082, 9.959, 6.11], [7.219, 5.0, 0.252], [9.763, 9.32, 8.669], [0.152, 4.772, 6.784], [3.74, 9.282, 3.901], [0.82, 3.587, 2.078], [0.928, 2.494, 8.925], [6.67, 2.576, 3.114], [2.298, 8.468, 8.185], [7.543, 0.463, 4.519], [7.031, 8.704, 3.349], [1.68, 8.436, 5.172], [7.929, 2.987, 5.471], [0.019, 5.56, 0.769], [2.407, 0.367, 8.166], [1.368, 10.13, 3.076], [9.141, 1.919, 3.19], [9.401, 10.212, 1.227]], "Si": [[5.18, 3.318, 3.238], [2.054, 7.506, 9.526], [9.681, 6.522, 3.96], [1.45, 4.864, 1.258], [9.14, 10.212, 7.432], [1.095, 4.776, 5.461], [3.338, 9.756, 8.293], [4.534, 2.645, 6.142], [2.242, 9.748, 4.422], [7.873, 2.014, 4.207], [6.214, 8.621, 1.949], [7.454, 5.571, 9.418]]}}, "run_times": ["a learned potential's quench at 7 K/ps in LAMMPS, 4 melts to a run, 4 runs (397 to 402 atoms): 2,289 to 2,707 s each on 4 vCPUs (Intel Xeon).", "a learned potential's quench of 6 small cells in LAMMPS (81 atoms): 216 s on 4 vCPUs (AMD EPYC).", "r²SCAN relaxation, 6 runs (81 atoms): 46 to 167 s each on 16 vCPUs (AMD EPYC, Intel Xeon).", "r²SCAN single point, 6 runs (81 atoms): 10 to 16 s each on 16 vCPUs (AMD EPYC, Intel Xeon).", "HSE06 single point, 6 runs (81 atoms): 19 to 30 s each on 16 vCPUs (AMD EPYC, Intel Xeon)."]}